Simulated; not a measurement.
{"material": "amorphous As₃₆Ge₁₆Se₃₇.₄Te₁₀.₆", "family": "chalcogenide glasses", "design": {"Ge": 16, "As": 36, "Sb": 0, "Si": 0, "Ga": 0, "chalcogens": {"Se": 78, "Te": 22}}, "nominal_atomic_percent": {"As": 36, "Ge": 16, "Se": 37.44, "Te": 10.56}, "method": "One small cell of this glass, which a learned potential quenched from the melt. r²SCAN-D3 in the DFT code relaxed the atoms without spin, in a cell whose volume the potential had set, and HSE06 was run on the result. A gap lies between a cell's highest filled and lowest empty levels at Γ. The gap without tail states leaves about four orbitals per hundred atoms out of each band. The formation energy is from the elements' crystals, with no correction. The quench is many orders of magnitude faster than any real melt's, and the glass has no hydrogen or pores, so a deposited film may be denser or lighter. This composition may crystallise or unmix when it is really melted. In tests r²SCAN-D3 lowered the potential's resting cells by 20 to 75 meV/atom, so the potential's structures are approximate.", "check_against_measurements": "None of these values has been checked against measurements.", "atoms_in_the_cell": {"As": 28, "Ge": 13, "Se": 29, "Te": 8}, "shows_crystalline_order": false, "formation_energy_ev_per_atom": -0.027, "r2scan_gap_ev": 0.962, "r2scan_gap_without_tail_states_ev": 1.493, "hse06_gap_ev": 1.31, "hse06_gap_without_tail_states_ev": 1.94, "relaxation": {"converged": true, "steps": 10, "energy_change_ev": -1.648, "largest_force_left_ev_per_angstrom": 0.059}, "structure_from_the_learned_potential": {"cubic_cell_side_angstrom": 13.331, "positions_angstrom": {"As": [[6.808, 11.993, 1.425], [4.921, 2.371, 11.188], [9.615, 9.4, 0.262], [9.087, 9.657, 2.716], [5.572, 2.357, 0.274], [4.766, 5.654, 10.079], [0.811, 7.894, 0.82], [10.694, 8.185, 3.856], [8.297, 2.805, 4.299], [4.59, 7.931, 8.956], [0.97, 1.348, 1.023], [2.253, 2.38, 6.646], [7.143, 2.184, 10.052], [11.486, 1.627, 12.231], [13.202, 1.946, 6.062], [1.727, 1.622, 8.983], [11.041, 7.633, 7.833], [8.885, 4.054, 2.195], [7.521, 9.514, 6.55], [1.273, 12.279, 6.395], [12.752, 2.436, 8.497], [13.142, 7.774, 10.656], [3.289, 0.317, 5.773], [6.353, 3.49, 8.062], [9.084, 6.025, 3.825], [2.715, 12.275, 2.799], [8.38, 0.594, 1.496], [7.361, 4.877, 5.282]], "Ge": [[9.966, 9.046, 6.067], [3.685, 3.527, 1.363], [8.94, 12.452, 5.312], [6.615, 8.923, 9.898], [0.403, 5.56, 6.553], [7.711, 10.801, 12.804], [9.967, 13.158, 13.06], [6.737, 4.503, 1.105], [6.474, 1.434, 6.678], [2.582, 6.463, 3.251], [7.057, 5.756, 11.061], [2.331, 9.966, 3.621], [4.941, 13.115, 0.196]], "Se": [[8.447, 3.812, 11.183], [0.395, 12.9, 2.564], [8.614, 12.367, 11.259], [8.439, 4.489, 7.379], [2.413, 2.477, 2.99], [3.993, 8.471, 2.934], [1.244, 12.608, 8.769], [4.791, 0.034, 7.637], [11.982, 6.803, 0.978], [4.737, 13.283, 11.146], [5.795, 9.667, 11.992], [11.183, 11.226, 0.447], [6.155, 1.71, 4.309], [9.881, 0.098, 3.336], [11.545, 9.23, 9.568], [0.166, 0.384, 12.037], [0.229, 9.253, 2.747], [0.147, 4.72, 8.776], [3.067, 11.633, 0.532], [7.498, 10.729, 8.627], [3.52, 6.33, 12.068], [10.848, 11.23, 6.102], [0.443, 9.411, 12.297], [6.902, 11.246, 4.986], [8.377, 7.362, 9.935], [8.685, 0.658, 7.101], [7.163, 6.525, 13.285], [4.911, 5.183, 2.606], [13.09, 7.842, 6.575]], "Te": [[12.383, 4.126, 4.865], [2.055, 4.372, 12.808], [2.917, 5.699, 5.872], [12.003, 2.632, 1.263], [5.668, 7.506, 6.627], [7.304, 7.788, 3.078], [11.453, 6.13, 11.943], [2.622, 10.041, 6.223]]}}, "structure_relaxed_by_dft": {"cubic_cell_side_angstrom": 13.331, "positions_angstrom": {"As": [[6.656, 11.831, 1.491], [4.77, 2.11, 11.156], [9.611, 9.242, 0.269], [9.104, 9.572, 2.712], [5.516, 2.025, 0.197], [4.896, 5.673, 10.384], [0.72, 7.765, 0.851], [10.623, 8.032, 4.029], [8.547, 2.92, 4.449], [4.388, 7.802, 9.21], [1.01, 1.082, 0.736], [2.166, 2.451, 6.714], [7.039, 2.229, 10.087], [11.355, 1.448, 12.239], [13.099, 2.208, 6.131], [1.546, 1.495, 8.924], [11.123, 7.738, 7.899], [8.941, 4.281, 2.384], [7.424, 9.435, 6.601], [1.3, 12.393, 6.017], [12.698, 2.716, 8.526], [13.299, 7.974, 10.508], [3.235, 0.579, 5.583], [6.216, 3.491, 8.075], [8.833, 6.207, 3.96], [2.739, 12.174, 2.587], [8.228, 0.447, 1.659], [7.406, 4.853, 5.47]], "Ge": [[9.914, 9.112, 6.201], [3.7, 3.299, 1.349], [8.975, 12.477, 5.403], [6.462, 8.997, 9.861], [0.572, 5.864, 6.634], [7.693, 10.699, 12.915], [9.908, 13.029, 13.259], [6.9, 4.593, 0.963], [6.506, 1.445, 6.703], [2.736, 6.219, 2.93], [7.249, 5.979, 11.193], [2.29, 9.884, 3.394], [4.983, 12.957, 0.03]], "Se": [[8.421, 3.892, 11.118], [0.431, 12.802, 2.462], [8.593, 12.321, 11.43], [8.32, 4.593, 7.676], [2.22, 2.492, 2.912], [3.852, 8.39, 2.503], [0.998, 12.541, 8.414], [4.677, 0.101, 7.465], [11.849, 6.802, 0.755], [4.952, 13.011, 10.971], [5.705, 9.724, 11.976], [11.154, 11.086, 0.608], [6.38, 1.752, 4.324], [9.872, 13.228, 3.342], [11.518, 9.372, 9.618], [13.244, 0.064, 11.971], [0.101, 9.117, 2.761], [0.467, 4.868, 8.83], [2.943, 11.764, 0.243], [7.24, 10.809, 8.564], [3.923, 6.424, 12.443], [10.874, 11.274, 6.2], [0.493, 9.379, 12.334], [7.003, 11.199, 5.055], [8.39, 7.648, 9.969], [8.681, 0.615, 7.237], [7.554, 6.746, 0.082], [4.964, 4.927, 2.624], [13.233, 8.119, 6.728]], "Te": [[12.507, 4.459, 4.969], [2.2, 4.616, 12.942], [3.067, 5.635, 5.762], [12.296, 2.653, 1.081], [5.081, 7.46, 6.698], [7.063, 7.957, 3.295], [12.154, 5.883, 11.736], [2.745, 10.184, 5.938]]}}, "run_times": ["a learned potential's quench at 0.5 K/ps in LAMMPS, 4 melts to a run, 4 runs (399 to 401 atoms): 7,173 to 7,351 s each on 4 vCPUs (AMD EPYC).", "a learned potential's quench of 6 small cells in LAMMPS (78 atoms): 299 s on 4 vCPUs (AMD EPYC).", "r²SCAN-D3 relaxation, 6 runs (78 to 83 atoms): 149 to 343 s each on 16 vCPUs (AMD EPYC).", "r²SCAN-D3 single point, 6 runs (78 to 83 atoms): 12 to 21 s each on 16 vCPUs (AMD EPYC).", "HSE06 single point, 6 runs (78 to 83 atoms): 41 to 81 s each on 16 vCPUs (AMD EPYC, Intel Xeon)."]}